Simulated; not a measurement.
{"reaction": "WCl5 + SiH2I2 → WCl4I + SiH2ClI", "what": "Exchange of ligands in the gas: Cl on W changes places with I on the Si of SiH2I2.", "about": "One reaction of two uncharged molecules in the gas. The first is a precursor for atomic layer or chemical vapour deposition, a fragment of one or the product of its earlier exchanges, and the other a co-reactant, etchant, by-product or radical that it may meet. Such reactions run where doses overlap, and are only analogues of those on a surface. The reaction was listed by rule, so the same pair may react faster in another way, and its molecules may never have been made. Each is taken as a monomer, though some, such as BH3 and many of Al's, dimerise. Formulas show which atoms are joined, and no multiple bonds.", "method": {"program": "PySCF 2.15.1, in Gaussian basis sets with density fitting. Elements beyond Kr have scalar-relativistic core potentials, and lighter ones no relativity.", "search": "The learned potential OrbMol-v2 searched each molecule's shapes, conformers and spins. It sought the path from random guesses with the bonds half made, and by drawing the free molecules together, and followed each saddle down on both sides. Isomers of one complex are taken to interconvert freely.", "structures": "The lowest few forms of each molecule and the lowest path's saddles were relaxed in ωB97X-D3(BJ), in def2-TZVP with def2-SVP on C and H. So were that path's intermediates, and the reactants' complex and the deepest one where the potential binds them by over 34 kJ/mol, in one whole spin. That functional also gave the harmonic vibrations (by finite differences), the dipoles, the Mayer bond orders and the Hirshfeld charges, whose free atoms are spherical, spin-restricted Hartree–Fock ones.", "energies": "Single points on those structures in def2-TZVPD, with no counterpoise correction. ωB97M-V is the main method, and each molecule has the spin that is lowest in it. Open shells are unrestricted, and so is a singlet saddle, pair's complex or molecule with a partly filled d shell, where ωB97X-D3(BJ) finds that lower. Those states were tested for stability only in that functional, from which the others start. The d⁰ molecules of Cr, Ru and Os were tested too, unless a doubt says otherwise, but are taken as open shells only where all four functionals prefer that by 8 kJ/mol or more, since exact exchange favours it. Other singlet molecules are restricted and untested. r²SCAN has no exact exchange, and usually puts barriers too low. Spin–orbit coupling is left out, but for the levels of free O, OH and halogen atoms, which are from separate first-order PBE0 runs in our DFT code.", "CCSD(T)": "On restricted Hartree–Fock orbitals with a frozen core, in def2-TZVPP, plus MP2's change on going to def2-QZVPP. It isn't extrapolated to a complete basis. Transition metals' outer s and p shells, and the d shells of Ga to Br and In to I, are correlated in these valence bases with no counterpoise correction, which overbinds their saddles and complexes (by up to 26 kJ/mol, or 39%, in a few tests in MP2).", "thermal_terms": "Ideal gases at 1 bar, of rigid rotors with unscaled harmonic vibrations, each in one conformer. The entropy of modes under about 100 cm⁻¹ is damped by Grimme's formula. All the methods share these terms.", "rates": "Transition-state theory from the free reactants over each saddle, with Eckart's tunnelling. That is in series with their meeting, as hard spheres 5 Å across, and with the products' parting, by detailed balance with such a meeting (or for a single product, with its falling apart at kT/h). They're forward rates, in the limit of high pressure, with any complex in a steady state. An error of 10 kJ/mol changes one eightfold at 300 °C. The shared entropies' error can be tenfold too, and isn't in the spread."}, "known_errors": ["Against measurements on small molecules, ωB97M-V missed three of our five marks. Its reaction enthalpies are off by 7 kJ/mol on average (8%) in 27 cases with no transition metal, which passed, and by 20 (24%) in 14 with one, which missed. Its 16 rates of abstraction are off threefold on average, which passed. Its 12 other rates are off twentyfold, and their changes between like cases by 106%, which missed. The worst are its only two of transition metals: Ti(NMe2)4 with NH3 is ten million times too slow, for no known reason, and Fe(CO)4 with H2, which changes spin, 20,000 times too fast. Its 20 activation energies are off by 7 kJ/mol (42%), which missed. In that order CCSD(T), which lacks that Ti case, is off by 6%, 16%, elevenfold, eightfold and 21%. Four more cases have no calculated rate. Nearly all the rates are of silanes and germanes, and none is of Mo, W, Ru, Rh or Ir, nor of an exchange between centres, a silylation, an addition to an oxo or a transfer of O.", "In 47 random cases with a rate, most of them small, a separate search from other random starts gave one over ten times higher in 1 (2%), by 300,000 times, and over ten times lower in 2.", "DFT refines only the potential's lowest saddle for a stage, unless that fails. "], "molecules": {"WCl5": {"spin": "doublet", "reacting_bonds": ["W–Cl 2.30 Å, order 1.10"], "charges_e": ["W +0.51"], "dipole_D": 0.77, "symmetry_number": 6}, "SiH2I2": {"spin": "singlet", "reacting_bonds": ["Si–I 2.41 Å, order 1.18"], "charges_e": ["Si +0.24"], "dipole_D": 0.84, "symmetry_number": 2}, "WCl4I": {"spin": "doublet", "reacting_bonds": ["W–I 2.55 Å, order 1.29"], "charges_e": ["W +0.45"], "dipole_D": 0.39, "symmetry_number": 2}, "SiH2ClI": {"spin": "singlet", "reacting_bonds": ["Si–Cl 2.04 Å, order 1.18"], "charges_e": ["Si +0.30"], "dipole_D": 1.06, "symmetry_number": 1}}, "reaction_enthalpy_at_298_K_kJ_mol": {"ωB97M-V": -15.8, "PW6B95-D3(BJ)": -19.8, "PBE0-D3(BJ)": -16.2, "r²SCAN-D4": -15.6, "CCSD(T)": -22.7, "range": "7.1 kJ/mol, 39% of their mean size", "signs": "agree"}, "of_which_zero_point_kJ_mol": 0.8, "reaction_entropy_at_298_K_J_mol_K": 10.7, "ωB97M-V_reaction_free_energy_at_1_bar_kJ_mol": {"100 °C": -19.9, "200 °C": -21.0, "300 °C": -22.2, "400 °C": -23.3}, "paths": [{"whole_spin": "doublet", "tries": 192, "path": "The lowest found. A lower one may exist.", "stages": [{"saddle_between": "the reactants' complex and the products' complex, by descents in DFT", "imaginary_mode_cm-1": "105i", "enthalpy_over_the_free_reactants_at_298_K_kJ_mol": {"ωB97M-V": 52.6, "PW6B95-D3(BJ)": 36.8, "PBE0-D3(BJ)": 39.7, "r²SCAN-D4": 50.1, "range": "15.8 kJ/mol, 35% of their mean size", "signs": "agree"}, "of_which_zero_point_kJ_mol": 3.5, "entropy_at_298_K_J_mol_K": -184.7, "parting": ["W–Cl 2.51 Å, order 0.55", "Si–I 2.74 Å, order 0.63"], "forming": ["W–I 2.74 Å, order 0.72", "Si–Cl 2.30 Å, order 0.70"], "charge_on_the_first_reactants_atoms_e": -0.02, "spin_on_them": 0.96, "structure_Å": "W 0.00 0.00 0.00; Cl 1.27 0.84 -1.68; Cl -0.05 1.91 1.20; Cl -0.98 -1.28 1.58; Cl -1.95 0.39 -1.10; Cl 0.31 -2.18 -1.20; I 4.28 -3.80 0.29; Si 2.56 -2.66 -1.03; H 2.16 -3.85 -1.81; H 3.13 -1.61 -1.89; I 2.37 -0.88 1.05"}], "lowest_complexes_found": [{"what": "the reactants' complex", "enthalpy_over_the_free_reactants_at_298_K_kJ_mol": {"ωB97M-V": -16.0, "PW6B95-D3(BJ)": -24.6, "PBE0-D3(BJ)": -20.6, "r²SCAN-D4": -9.6, "range": "15.0 kJ/mol, 85% of their mean size", "signs": "agree"}, "entropy_at_298_K_J_mol_K": -165.2, "parting": ["W–Cl 2.34 Å, order 0.98", "Si–I 2.46 Å, order 0.99"], "forming": ["W–I 2.89 Å, order 0.46", "Si–Cl 3.25 Å, order 0.07"], "charge_on_the_first_reactants_atoms_e": -0.21, "spin_on_them": 0.99}]}], "rates": {"°C": [100, 200, 300, 400], "log10_rate_constant_cm3_per_molecule_and_s": {"ωB97M-V": [-23.5, -21.8, -20.6, -19.8], "PW6B95-D3(BJ)": [-21.3, -20.0, -19.2, -18.6], "PBE0-D3(BJ)": [-21.7, -20.4, -19.5, -18.8], "r²SCAN-D4": [-23.1, -21.5, -20.4, -19.6], "range": [2.2, 1.8, 1.4, 1.2]}, "ωB97M-V_log10_chance_per_collision": [-13.7, -12.1, -11.0, -10.2], "ωB97M-V_limited_at_300_°C_by": "a saddle", "ωB97M-V_tunnelling_factor_at_the_highest_saddle": [1.0, 1.0, 1.0, 1.0]}, "doubts": ["An open 5d shell has strong spin–orbit coupling, which is left out, and can move these energies by tens of kJ/mol."], "run_times": ["search over shapes, conformers and spins, with the learned potential OrbMol-v2, 4 runs (5 to 6 atoms): 13 to 28 s each on 4 vCPUs (AMD EPYC).", "ωB97X-D3(BJ) relaxations and vibrations, and single points in four functionals, in PySCF, 2 runs (6 atoms): 1,793 to 3,885 s each on 16 vCPUs (AMD EPYC).", "ωB97X-D3(BJ) relaxations and vibrations, and single points in four functionals, in PySCF, 2 runs (5 atoms): 95 to 118 s each on 4 vCPUs (AMD EPYC).", "search for a reaction's path, with the learned potential OrbMol-v2, 2 runs (11 atoms): 191 to 404 s each on 16 vCPUs (AMD EPYC).", "ωB97X-D3(BJ) saddle search and vibrations, and single points in four functionals, in PySCF (11 atoms): 8,465 s on 16 vCPUs (Intel Xeon).", "ωB97X-D3(BJ) relaxation of a complex, its vibrations, and single points in four functionals, in PySCF (11 atoms): 4,762 s on 16 vCPUs (AMD EPYC).", "CCSD(T) in a triple-zeta basis, and MP2 in that and a quadruple-zeta one, in PySCF, 2 runs (6 atoms): 5,439 to 9,334 s each on 16 vCPUs (AMD EPYC).", "CCSD(T) in a triple-zeta basis, and MP2 in that and a quadruple-zeta one, in PySCF (5 atoms): 122 s on 8 vCPUs (AMD EPYC).", "CCSD(T) in a triple-zeta basis, and MP2 in that and a quadruple-zeta one, in PySCF (5 atoms): 82 s on 4 vCPUs (AMD EPYC)."]}